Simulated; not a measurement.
{"property": "local vibrational modes of a defect", "host": "Hf₀.₅Zr₀.₅O₂ in hafnia's polar orthorhombic form, with Hf and Zr in alternate (001) planes", "formula": "HfZrO4", "defect": "W on a site of Hf paired with an interstitial H", "symbol": "W_Hf–H_i", "charge": "+1", "space_group_of_the_host": "Pc", "series": ["Local modes of an interstitial H paired with another defect, in Hf₀.₅Zr₀.₅O₂ in hafnia's polar orthorhombic form, with Hf and Zr in alternate (001) planes", "Local modes of W_Hf–H_i in Hf₀.₅Zr₀.₅O₂ in hafnia's polar orthorhombic form, with Hf and Zr in alternate (001) planes, by charge", "Local modes of W_Hf–H_i(+1) across hosts"], "method": "Every value is calculated by DFT, and not measured, in the plane-wave PAW program VASP 6.6.1, and is in the meta-GGA r²SCAN unless it's under another method's name. The cell has 96 sites, on the lattice of r²SCAN in our DFT code, with one mean-value k-point, a cutoff of 500 eV and the PAW files H_GW, Hf_sv_GW, O_GW_new, W_sv_GW and Zr_sv_GW. Its charge has a uniform background, and its forces no correction for that. Each run began with a rough one in PBEsol, from neutral atoms, whose mismatch in charge can set off a BRMIX warning there. The form and spin that it starts from were the lowest at this charge in HSE06, in a search of many sites, shapes and spins in our DFT code, on an earlier build, in which this charge is stable for some Fermi levels. That leaves out states whose carrier spreads into the host's bands. Such a search misses a lower form in about 4% of cases. r²SCAN relaxed that start, and moved the light atom (H#1) by ±0.02 Å along three axes. The other force constants began as the perfect supercell's in r²SCAN, with guessed springs for new bonds. Those that a local mode needs were then calculated, by further moves along it, until at least 95% of it lay along calculated moves. That analysis is by our own code. To compare methods, the screened hybrid HSE06 and the GGAs PBEsol and RPBE were each set to relax the defect in that cell, and to move it there along the highest of those modes, up to three (only the highest of a degenerate set), allowing for a small change in their shape. All keep that one lattice. Each method's own would change its values. A stretch's anharmonic levels solve Schrödinger's equation on r²SCAN's curve along that mode alone. That leaves out its coupling to bends, rotation and the neighbours' own motion, which matters most for H between two atoms or in a strong hydrogen bond. There is no dispersion term, spin–orbit coupling, temperature or zero-point expansion of the lattice.", "lab_check": "For modes of H, r²SCAN passed a check against 43 measured lines, mostly stretches, in Si, Ge, III–V and II–VI compounds and oxides. Taking the anharmonic fundamental where one is given, it was 3.3% off on average and 12% at worst, and its changes between defects in one host were 15% off, with the right sign in all 61 that were over 3%. Ten of those stretches have only a harmonic value, which was 5% too high on average. With the same anharmonic shifts, HSE06 was about 4% off (mostly too high), PBEsol 6% (mostly too low) and RPBE 3%. Over both H and heavier atoms, 45 isotope shifts were 4.6% off. Most of the measured lines were read in abstracts, reviews and tables, and no mode in a gap of the host's bands was among them.", "known_error": "In 95 defects in oxides, nitrides and other crystals with wide gaps, a cell of about twice this size changed local modes by 0.5% on average and 2.6% at most, but for one that relaxed otherwise. A 2×2×2 k-mesh changed those of about 120 defects by 0.2% on average and 3% at most. Harder PAW files at 950 eV changed 115 defects' modes by 0.5% on average and 7% at most. Moving every atom changed three defects' by at most 0.2%. A mode near a band's edge can count as local in one cell and not in another, and one can be missed if it's weakly localised, above all in a gap, or if it lies mostly on a displaced neighbour. Under 1,000 cm⁻¹ HSE06's values, which come from its forces, are now and then rough. ", "definitions": "A local mode here lies outside the perfect crystal's phonon bands (over 1% above their top, or in a gap and 2.5% clear of them), and has at least 30% of its kinetic energy on the light atoms and their neighbours. The defect's other atoms may have modes of their own, which are given apart, and only where they were calculated and lie over 2% above the bands. The point group is that of the atoms within about 3 Å of the defect, to 0.05 Å. Modes that it makes degenerate are given as one, at their mean, since the cell's shape and its k-points can split them, and can lower the point group too. Wavenumbers are harmonic unless they're called anharmonic, and are for each element's commonest isotope. Whether a mode shows in infrared absorption or Raman scattering isn't calculated. A light atom's force constants and own wavenumbers are with every other atom held, along its three principal axes, and aren't lines of a spectrum. Its quartiles are those of the wavenumbers among which its kinetic energy along that axis is shared once all atoms move. Inside the host's bands these are rough, since they rest mostly on the perfect crystal's force constants, and are no sharp lines. A small v is a vacancy.", "structure_in_r²SCAN": {"shape": "One W lies on a 7-fold site of Hf, with 7 O at 2.04 to 2.19 Å and 1 H at 2.41 Å. One H lies between the sites, with 1 O at 0.97 Å. Those two atoms are 2.41 Å apart.", "point_group": "C1", "atoms_Å": {"H#1": "0.000 0.000 0.000", "O#2": "-0.740 0.557 -0.299", "W#3": "0.144 2.374 0.380", "Zr#4": "-0.255 -0.520 -2.357", "O#5": "1.089 -1.407 -0.952"}, "largest_force_left_eV/Å": 0.004}, "electrons_in_r²SCAN": {"net_spin_μB": 2, "moments_in_the_atoms'_spheres_μB": {"W#3": 1.54}, "least_gap_within_one_spin_at_the_k_point_eV": 1.94, "energies_of_other_net_spins_above_it_unrelaxed_eV": {"0 μB, with every electron paired (opposed spins weren't tried, and may lie lower)": 1.11, "4 μB": 4.62}}, "top_of_the_host's_phonon_bands_in_r²SCAN": "784 cm⁻¹, from the force constants of a perfect cell of 144 sites. Those lack the long-range field of the longest longitudinal optical waves, which may lie higher, or in a gap. Without that field a gap among the optical bands can also close, and a mode in it then isn't listed.", "local_modes": [{"r²SCAN_wavenumber_cm⁻¹": 3562, "degeneracy": 1, "lies": "354% above the host's phonon bands", "motion": "It mainly stretches O#2–H#1.", "shares_of_its_kinetic_energy": {"H#1": 0.94, "O#2": 0.06}, "moves_for_a_longest_of_1": {"H#1": "0.75 -0.57 0.33", "O#2": "-0.05 0.03 -0.02"}, "changes_of_bonds_with_those_moves": {"H#1–O#2": 1.06, "H#1–W#3": 0.46, "H#1–Zr#4": 0.28}, "isotopes_in_r²SCAN": [{"change": "D in place of H at H#1", "wavenumber_cm⁻¹": 2591, "shift_cm⁻¹": -971.4, "ratio_of_H's_to_D's": 1.375}, {"change": "¹⁸O in place of ¹⁶O at O#2", "wavenumber_cm⁻¹": 3551, "shift_cm⁻¹": -11.2}], "anharmonic_in_r²SCAN": {"fundamental_cm⁻¹": 3376, "change_from_the_harmonic_%": -5.2, "first_overtone_cm⁻¹": 6556, "fundamental_with_D_cm⁻¹": 2494, "ratio_of_H's_to_D's": 1.354, "change_in_O#2–H#1_in_Å_and_energy_in_eV": ["-0.254 2.909", "-0.127 0.495", "0.000 0.000", "0.127 0.267", "0.254 0.808", "0.381 1.394", "0.509 1.921"]}, "by_method_cm⁻¹": {"r²SCAN": 3562, "HSE06": 3641, "PBEsol": 3357, "RPBE": 3467}, "methods'_range_as_%_of_their_mean": 8.1}, {"r²SCAN_wavenumber_cm⁻¹": 1006, "degeneracy": 1, "lies": "28% above the host's phonon bands", "motion": "H#1 moves across its bond to O#2: a bend, or wag.", "shares_of_its_kinetic_energy": {"H#1": 0.94, "O#2": 0.03}, "moves_for_a_longest_of_1": {"H#1": "-0.40 -0.80 -0.46"}, "changes_of_bonds_with_those_moves": {"H#1–W#3": 0.88, "H#1–Zr#4": -0.66}, "isotopes_in_r²SCAN": [{"change": "D in place of H at H#1", "no_value": "It then mixes with other modes, or no longer counts as local."}, {"change": "¹⁸O in place of ¹⁶O at O#2", "wavenumber_cm⁻¹": 1005, "shift_cm⁻¹": -1.7}], "by_method_cm⁻¹": {"r²SCAN": 1006, "HSE06": 1017, "PBEsol": 964, "RPBE": 983}, "methods'_range_as_%_of_their_mean": 5.3}, {"r²SCAN_wavenumber_cm⁻¹": 814, "degeneracy": 1, "lies": "4% above the host's phonon bands, but so near them that the longest longitudinal optical waves, which the cell lacks, may reach it", "motion": "H#1 moves across its bond to O#2: a bend, or wag.", "shares_of_its_kinetic_energy": {"H#1": 0.82, "O#2": 0.06}, "moves_for_a_longest_of_1": {"H#1": "-0.50 -0.21 0.84", "O#2": "0.05 0.02 -0.03"}, "changes_of_bonds_with_those_moves": {"H#1–W#3": 0.1, "H#1–Zr#4": 0.73}, "isotopes_in_r²SCAN": [{"change": "D in place of H at H#1", "no_value": "It then mixes with other modes, or no longer counts as local."}, {"change": "¹⁸O in place of ¹⁶O at O#2", "wavenumber_cm⁻¹": 812, "shift_cm⁻¹": -2.4}], "by_method_cm⁻¹": {"r²SCAN": 814, "HSE06": 834, "PBEsol": 782, "RPBE": 797}, "methods'_range_as_%_of_their_mean": 6.5}], "light_atoms_in_r²SCAN": [{"atom": "H#1", "neighbours_Å": {"O#2": 0.974, "W#3": 2.409, "Zr#4": 2.427}, "nearest_N_O_or_F_that_it_faces": "O#5, at 2.02 Å from it and 2.76 Å from O#2, with an angle of 132° at the H", "principal_axes": [{"axis": "-0.75 0.57 -0.33", "force_constant_eV/Å²": 44.4, "own_wavenumber_cm⁻¹": 3461, "quartiles_cm⁻¹": [3560, 3560, 3560]}, {"axis": "0.39 0.79 0.47", "force_constant_eV/Å²": 3.6, "own_wavenumber_cm⁻¹": 986, "quartiles_cm⁻¹": [1010, 1010, 1010]}, {"axis": "0.53 0.23 -0.82", "force_constant_eV/Å²": 2.24, "own_wavenumber_cm⁻¹": 778, "quartiles_cm⁻¹": [810, 810, 810]}], "harmonic_zero_point_energy_saved_by_D_meV": 92}], "bonds_by_method_Å": {"H#1–O#2": {"r²SCAN": 0.974, "HSE06": 0.97, "PBEsol": 0.992, "RPBE": 0.981}, "H#1···O#5": {"r²SCAN": 2.018, "HSE06": 2.023, "PBEsol": 1.979, "RPBE": 1.996}}, "host_crystal": {"primitive_cell_Å": ["0.0000 5.0511 0.0000", "-0.0077 0.0000 5.0781", "5.2654 0.0000 -0.0080"], "supercell_matrices": {"96 sites": [[0, 0, 2], [1, 2, 0], [-2, 0, 1]]}}, "run_times": ["r²SCAN relaxation, force constants and local modes, in VASP, in the small cell (97 atoms): 5,985 s on 16 vCPUs (AMD EPYC).", "HSE06 relaxation and displacements, in VASP, in the small cell (97 atoms): 31,126 s on 32 vCPUs (AMD EPYC).", "PBEsol relaxation and displacements, in VASP, in the small cell (97 atoms): 1,653 s on 16 vCPUs (AMD EPYC).", "RPBE relaxation and displacements, in VASP, in the small cell (97 atoms): 3,150 s on 16 vCPUs (AMD EPYC).", "r²SCAN single point at another spin, in VASP, in the small cell, begun again by direct minimisation as density mixing had failed (97 atoms): 2,182 s on 16 vCPUs (AMD EPYC).", "r²SCAN single point at another spin, in VASP, in the small cell (97 atoms): 501 s on 16 vCPUs (Intel Xeon)."]}